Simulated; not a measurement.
{"material": "Pm-3m YZn(110) on I4₁/amd ScVO₄(110)", "family": "metals on semiconductors and insulators", "design": {"substrate": "ScVO4", "film": "YZn", "fit": 1}, "method": "One abrupt interface between two stoichiometric slabs in vacuum, at 0 K, with the film strained to the substrate. Indices are on the axes of each space group's standard setting. Each crystal was relaxed beforehand in r²SCAN+rVV10 in VASP. The learned potential PET-MAD ranked its faces and endings, and with D3 chose the arrangement, and but for magnetic metals and some other magnets set the film's thinning and inner displacements and each slab's far face, which DFT holds as they are. r²SCAN+rVV10 in our DFT code (PAW, 480 eV, dipole correction) relaxed up to 6 Å on each side of the interface, and the same atoms of each slab alone, for up to three pairs of endings. The values are those of the pair with the highest work of separation less the cost of its two cuts, which is the potential's less what the bare slabs gain in DFT. Band edges are those of the unstrained bulk crystals in HSE06, plus any spin–orbit shift from r²SCAN in VASP, lined up by the atoms' potentials in each slab's middle, and followed to the interface along any field there.", "check_against_measurements": {"summary": "The barriers were compared with published measurements on 249 pairs, whatever face was measured and with a pair's two barriers related by its measured gap, and were 0.45 eV off for electrons and 0.53 for holes (root mean square), with the largest misses on wide gaps. Their differences between two substrates under one metal beat predicting none, though for electrons only narrowly without the gaps of over 5 eV, but those between two metals on one substrate didn't: they were 0.44 eV off against 0.38, though 70% of those measured at 0.2 eV or more had the right sign. The works were compared with those of 62 pairs, mostly from liquid drops on ceramics or glass and then raised by 28% (the median by which the solid metals' calculated surface energies exceed their liquids' measured surface tensions), and were 0.76 J/m² too high on average, most of all on nitrides, SiC and diamond, and their differences were worse than predicting none (1.04 against 0.54 J/m²). The dipole is unchecked. Where two metals' barriers were calculated to differ by 0.65 eV or more, the measured difference was typically a third of that, so a ranking of metals is the calculation's, and may not hold in real contacts. The 25 electron barriers that were calculated at 0.6 eV or less, with 1.5 eV or more for holes, were 0.5 eV too low on average. About a fifth of the library was added after this comparison: most of its magnets, ordered alloys and semimetals, every crystal of over 24 atoms, and those with Pr, Nd or a noble gas. Eleven electron barriers with those metals, seven of them Cr's, were then 0.77 eV off, or 0.43 without Cr on BN, which was 2.2 eV too low. Three more were stopped unfinished.", "properties": {"electron barrier": {"bar": "missed, with an error in a change of substrate of 0.63 eV, against a bar of 0.40 and 1.31 for predicting no change", "least_change_taken_as_resolved": "0.65 eV"}, "hole barrier": {"bar": "missed, with an error in a change of substrate of 0.80 eV, against a bar of 0.40 and 1.71 for predicting no change", "least_change_taken_as_resolved": "0.8 eV"}}, "failed": {"a barrier's change between two metals on one substrate": "an error of 0.44 eV, against a bar of 0.40 and 0.38 for predicting no change", "work of separation": "an error in a change of 1.04 J/m², against a bar of 0.45 and 0.54 for predicting no change"}}, "known_limit": "Against measurements of liquid metals on crystals with a gap, this method's works of separation did worse than predicting no change. They are those of ideal, clean faces, and can be many times the measured ones, above all on diamond, SiC and nitrides.", "warnings": ["Nothing tests how far the two crystals would react in time, or whether this interface could be grown. Other faces, endings or oxygen contents can give very different values."], "caution": "Some of these results are doubtful; see the notes after them.", "substrate": {"formula": "ScVO4", "space_group": "I4_1/amd", "lattice_lengths_A": [6.775, 6.775, 6.118], "face": "(110)", "cells_in_the_ending": 1, "outer_planes_before_relaxing": "O₂, ScV at 0.9 Å, O₂ at 1.9 Å, O₂ at 2.4 Å", "on_the_relaxed_bare_face": "each element's outermost atom lies at a depth of 0.0 Å for O, 0.9 Å for V and 1.1 Å for Sc", "hse06_gap_eV": 4.14, "r2scan_rvv10_gap_without_spin_orbit_coupling_eV": 2.99, "spin_orbit_coupling_included": false, "bare_ionisation_energy_eV": 8.87, "bare_electron_affinity_eV": 4.73}, "film": {"formula": "YZn", "space_group": "Pm-3m", "lattice_lengths_A": [3.553, 3.553, 3.553], "face": "(110)", "cells_in_the_ending": 1, "outer_planes_before_relaxing": "YZn, YZn at 2.5 Å", "on_the_relaxed_bare_face": "each element's outermost atom lies at a depth of 0.0 Å for Y and 0.0 Å for Zn", "note": "The lattice lengths are the unstrained crystal's, and the bare levels the strained film's.", "bare_work_function_eV": 3.79}, "fit": "5 cells of YZn(110) on 3 of ScVO₄(110), with [1-1-1] along [001], in 87.9 Å² and 194 atoms; the film is strained by +2.8% and −4.2% in the plane and +1.0% along its normal", "values": {"electron_barrier_eV": 0.37, "hole_barrier_eV": 3.77, "work_of_separation_J_per_m2": 1.99, "shortest_distance_across_A": 2.1, "interface_dipole_eV": -1.31}, "standard_errors": {"electron_barrier_eV": 0.2, "hole_barrier_eV": 0.2, "interface_dipole_eV": 0.2}, "definitions": {"electron_barrier_eV": "The substrate's conduction edge less the Fermi level.", "hole_barrier_eV": "The Fermi level less the substrate's valence edge.", "work_of_separation_J_per_m2": "The energy to part the interface into two relaxed slabs, with the film still strained.", "shortest_distance_across_A": "The shortest distance between an atom of the substrate and one of the film.", "interface_dipole_eV": "How far joining raises the film's levels against the substrate's, from where a common vacuum level puts them.", "standard_errors": "Rough allowances for tied endings, a field in a slab, charge in r²SCAN's bands or a semimetal's gap on the k-mesh. They aren't statistical, and leave out the method's own error."}, "search": ["the learned potential PET-MAD, with D3's dispersion, relaxed 32 placings, and has a work of separation of 2.07 J/m² for this one", "ScVO₄ ends, before relaxing and in one cell of its face, in O₂, ScV at 0.9 Å, O₂ at 1.9 Å, O₂ at 2.4 Å", "YZn ends, before relaxing and in one cell of its face, in YZn, YZn at 2.5 Å"], "other_endings": [], "bonding": "shortest distance across 2.10 Å (Y–O, the film's atom first); contacts within 1.17 times their covalent radii and 0.7 Å of both atoms' shortest: Y–O 12.5 per nm² at 2.10–2.48 Å, Zn–V 3.4 per nm² at 2.68–2.87 Å", "structure": {"cell_A": [[3.292, 5.156, 0.0], [-13.759, 5.156, 0.0], [0.0, 0.0, 44.8]], "symbols": "O O Sc V O O O O Sc V O O O O Sc V O O O O Sc V O O O O Sc V O O O O Sc V O O O O Sc V O O O O Sc V O O O O Sc V O O O O Sc V O O O O Sc V O O O O Sc V O O O O Sc V O O O O Sc V O O O O Sc V O O O O Sc V O O O O Sc V O O O O Sc V O O O O Sc V O O O O Sc V O O O O Sc V O O O O Sc V O O O O Sc V O O O O Sc V O O Y Zn Y Zn Y Zn Y Zn Y Zn Y Zn Y Zn Y Zn Y Zn Y Zn Y Zn Y Zn Y Zn Y Zn Y Zn Y Zn Y Zn Y Zn Y Zn Y Zn Y Zn Y Zn Y Zn Y Zn Y Zn", "substrate_atoms": 144, "positions_from_the_learned_potential_A": [[-3.72, 6.26, 7.11], [-9.11, 9.22, 7.11], [-5.23, 5.17, 8.2], [-9.27, 7.74, 7.94], [-5.0, 7.44, 8.91], [-7.86, 8.03, 8.93], [-6.68, 5.58, 9.56], [-9.46, 4.74, 9.57], [-6.43, 7.74, 10.41], [-2.39, 5.16, 10.47], [-8.27, 6.55, 11.4], [-7.88, 3.75, 11.39], [-7.44, 8.89, 11.93], [-5.42, 6.57, 11.93], [-3.59, 7.73, 12.85], [-5.23, 5.16, 12.85], [-12.29, 4.73, 13.78], [-3.87, 5.58, 13.78], [-5.06, 8.16, 14.32], [-7.8, 7.31, 14.32], [-2.39, 5.16, 15.25], [-6.43, 7.73, 15.25], [-9.91, 4.0, 16.17], [-6.24, 6.32, 16.17], [-3.4, 6.32, 16.72], [-9.46, 9.15, 16.72], [-10.92, 5.16, 17.64], [-3.59, 7.73, 17.64], [-4.96, 7.31, 18.57], [-7.9, 8.16, 18.57], [-6.71, 5.58, 19.11], [-9.44, 4.73, 19.11], [-6.43, 7.73, 20.04], [-2.39, 5.16, 20.04], [-8.27, 6.54, 21.06], [-7.86, 3.72, 20.94], [-7.34, 8.9, 21.57], [-5.45, 6.59, 21.5], [-9.3, 7.75, 22.46], [-5.22, 5.13, 22.33], [-12.33, 4.66, 23.24], [-3.94, 5.69, 23.32], [-5.22, 8.34, 24.08], [-7.93, 7.4, 24.15], [-7.94, 5.19, 24.42], [-6.48, 7.63, 25.04], [-8.06, 4.71, 26.38], [-6.09, 5.99, 25.25], [-9.41, 6.26, 7.11], [-1.03, 4.06, 7.11], [-10.91, 5.17, 8.2], [-1.19, 2.58, 7.94], [-10.69, 7.44, 8.91], [0.21, 2.88, 8.93], [-12.37, 5.58, 9.56], [1.9, 4.74, 9.57], [-12.11, 7.74, 10.41], [-8.07, 5.16, 10.47], [-0.19, 1.4, 11.4], [-10.27, 8.91, 11.39], [0.64, 3.74, 11.93], [-11.1, 6.57, 11.93], [-9.27, 7.73, 12.85], [-10.92, 5.16, 12.85], [-0.92, 4.73, 13.78], [-9.55, 5.58, 13.78], [-10.74, 8.16, 14.32], [0.28, 2.15, 14.32], [-8.08, 5.16, 15.25], [1.65, 2.58, 15.25], [1.45, 4.0, 16.17], [-11.92, 6.32, 16.17], [-9.08, 6.32, 16.72], [-1.39, 4.0, 16.72], [0.45, 5.16, 17.64], [-9.27, 7.73, 17.64], [-10.64, 7.31, 18.57], [0.17, 3.0, 18.57], [-12.39, 5.58, 19.11], [1.92, 4.73, 19.11], [1.65, 2.58, 20.04], [-8.08, 5.16, 20.04], [-0.2, 1.39, 21.04], [-10.26, 8.89, 20.97], [0.7, 3.74, 21.57], [-11.11, 6.61, 21.56], [-1.26, 2.55, 22.49], [-10.92, 5.17, 22.43], [-0.98, 4.59, 23.32], [-9.69, 5.7, 23.5], [-10.74, 8.32, 24.46], [0.37, 2.18, 24.25], [-0.0, 0.11, 24.53], [-12.0, 7.51, 25.28], [-0.77, 0.52, 26.34], [-11.72, 5.83, 25.94], [-1.33, 1.1, 7.11], [-6.72, 4.06, 7.11], [0.45, 5.17, 8.2], [-6.88, 2.58, 7.94], [-2.61, 2.28, 8.91], [-5.47, 2.88, 8.93], [-1.0, 5.58, 9.56], [-3.78, 4.74, 9.57], [-4.04, 2.58, 10.41], [-13.76, 5.16, 10.47], [-2.58, 6.55, 11.4], [-2.19, 3.75, 11.39], [-5.05, 3.74, 11.93], [-3.03, 1.42, 11.93], [-1.2, 2.58, 12.85], [0.45, 5.16, 12.85], [-6.6, 4.73, 13.78], [1.82, 5.58, 13.78], [-2.67, 3.0, 14.32], [-5.41, 2.15, 14.32], [3.29, 5.16, 15.25], [-4.04, 2.58, 15.25], [-4.23, 4.0, 16.17], [-0.55, 6.32, 16.17], [-1.0, 1.16, 16.72], [-7.07, 4.0, 16.72], [-5.23, 5.16, 17.64], [-1.2, 2.58, 17.64], [-2.56, 2.15, 18.57], [-5.51, 3.0, 18.57], [-1.02, 5.58, 19.11], [-3.76, 4.73, 19.11], [-4.04, 2.58, 20.04], [3.29, 5.16, 20.04], [-2.59, 6.56, 21.02], [-2.16, 3.73, 20.99], [-4.89, 3.73, 21.49], [-3.08, 1.42, 21.57], [-3.66, 7.7, 22.46], [0.39, 5.14, 22.44], [-6.62, 4.55, 23.13], [1.71, 5.68, 23.42], [-2.77, 2.93, 24.35], [-5.57, 2.21, 24.34], [-2.52, 5.05, 24.56], [-4.21, 2.59, 25.33], [-4.0, 4.46, 26.03], [-1.21, 5.74, 26.01], [-12.99, 5.0, 37.68], [-0.99, 2.42, 37.69], [0.72, 2.42, 35.18], [2.36, 5.0, 35.21], [-12.99, 5.0, 32.66], [-0.99, 2.42, 32.66], [0.71, 2.33, 30.3], [2.12, 4.96, 29.98], [-13.02, 4.99, 27.7], [-0.75, 2.58, 27.77], [0.65, 5.0, 37.68], [-4.4, 2.42, 37.69], [-2.69, 2.42, 35.18], [-1.05, 5.0, 35.21], [0.66, 5.0, 32.66], [-4.4, 2.42, 32.66], [-2.62, 2.47, 30.16], [-0.87, 5.08, 30.07], [0.62, 5.28, 27.15], [-4.37, 2.58, 28.0], [-2.76, 5.0, 37.68], [-4.52, 7.57, 37.69], [-6.1, 2.42, 35.18], [-4.46, 5.0, 35.21], [-2.76, 5.0, 32.66], [-4.52, 7.58, 32.66], [-6.18, 2.5, 30.16], [-4.47, 4.93, 30.07], [-2.7, 5.18, 27.69], [-4.82, 7.91, 27.79], [-6.17, 5.0, 37.68], [-7.93, 7.57, 37.69], [-6.22, 7.58, 35.18], [-7.87, 5.0, 35.21], [-6.17, 5.0, 32.66], [-7.93, 7.58, 32.66], [-6.27, 7.41, 30.18], [-8.08, 4.91, 29.91], [-6.06, 5.02, 27.2], [-7.54, 7.87, 27.62], [-9.58, 5.0, 37.68], [-11.34, 7.57, 37.69], [-9.63, 7.58, 35.18], [-11.28, 5.0, 35.21], [-9.58, 5.0, 32.66], [-11.34, 7.58, 32.66], [-9.64, 7.63, 30.1], [-11.06, 4.96, 30.05], [-9.8, 5.51, 27.25], [-11.78, 7.92, 27.87]], "relaxed_positions_A": [[-3.72, 6.26, 7.11], [-9.11, 9.22, 7.11], [-5.23, 5.17, 8.2], [-9.27, 7.74, 7.94], [-5.0, 7.44, 8.91], [-7.86, 8.03, 8.93], [-6.68, 5.58, 9.56], [-9.46, 4.74, 9.57], [-6.43, 7.74, 10.41], [-2.39, 5.16, 10.47], [-8.27, 6.55, 11.4], [-7.88, 3.75, 11.39], [-7.44, 8.89, 11.93], [-5.42, 6.57, 11.93], [-3.59, 7.73, 12.85], [-5.23, 5.16, 12.85], [-12.29, 4.73, 13.78], [-3.87, 5.58, 13.78], [-5.06, 8.16, 14.32], [-7.8, 7.31, 14.32], [-2.39, 5.16, 15.25], [-6.43, 7.73, 15.25], [-9.91, 4.0, 16.17], [-6.24, 6.32, 16.17], [-3.4, 6.32, 16.72], [-9.46, 9.15, 16.72], [-10.92, 5.16, 17.64], [-3.59, 7.73, 17.64], [-4.96, 7.31, 18.57], [-7.9, 8.16, 18.57], [-6.71, 5.58, 19.11], [-9.44, 4.73, 19.11], [-6.43, 7.73, 20.04], [-2.39, 5.16, 20.04], [-8.28, 6.54, 21.05], [-7.85, 3.72, 20.93], [-7.32, 8.91, 21.51], [-5.45, 6.59, 21.45], [-9.35, 7.74, 22.48], [-5.21, 5.15, 22.29], [-12.33, 4.64, 23.2], [-3.93, 5.7, 23.29], [-5.21, 8.34, 24.0], [-7.91, 7.38, 24.07], [-7.93, 5.2, 24.4], [-6.47, 7.67, 24.98], [-8.09, 4.6, 26.35], [-6.14, 6.01, 25.29], [-9.41, 6.26, 7.11], [-1.03, 4.06, 7.11], [-10.91, 5.17, 8.2], [-1.19, 2.58, 7.94], [-10.69, 7.44, 8.91], [0.21, 2.88, 8.93], [-12.37, 5.58, 9.56], [1.9, 4.74, 9.57], [-12.11, 7.74, 10.41], [-8.07, 5.16, 10.47], [-0.19, 1.4, 11.4], [-10.27, 8.91, 11.39], [0.64, 3.74, 11.93], [-11.1, 6.57, 11.93], [-9.27, 7.73, 12.85], [-10.92, 5.16, 12.85], [-0.92, 4.73, 13.78], [-9.55, 5.58, 13.78], [-10.74, 8.16, 14.32], [0.28, 2.15, 14.32], [-8.08, 5.16, 15.25], [1.65, 2.58, 15.25], [1.45, 4.0, 16.17], [-11.92, 6.32, 16.17], [-9.08, 6.32, 16.72], [-1.39, 4.0, 16.72], [0.45, 5.16, 17.64], [-9.27, 7.73, 17.64], [-10.64, 7.31, 18.57], [0.17, 3.0, 18.57], [-12.39, 5.58, 19.11], [1.92, 4.73, 19.11], [1.65, 2.58, 20.04], [-8.08, 5.16, 20.04], [-0.21, 1.39, 21.03], [-10.26, 8.88, 20.96], [0.72, 3.74, 21.52], [-11.11, 6.61, 21.54], [-1.31, 2.56, 22.56], [-10.91, 5.15, 22.39], [-0.97, 4.59, 23.3], [-9.69, 5.69, 23.49], [-10.75, 8.26, 24.29], [0.34, 2.16, 24.23], [0.0, 0.07, 24.49], [-11.99, 7.48, 25.19], [-0.79, 0.44, 26.28], [-11.73, 5.82, 25.91], [-1.33, 1.1, 7.11], [-6.72, 4.06, 7.11], [0.45, 5.17, 8.2], [-6.88, 2.58, 7.94], [-2.61, 2.28, 8.91], [-5.47, 2.88, 8.93], [-1.0, 5.58, 9.56], [-3.78, 4.74, 9.57], [-4.04, 2.58, 10.41], [-13.76, 5.16, 10.47], [-2.58, 6.55, 11.4], [-2.19, 3.75, 11.39], [-5.05, 3.74, 11.93], [-3.03, 1.42, 11.93], [-1.2, 2.58, 12.85], [0.45, 5.16, 12.85], [-6.6, 4.73, 13.78], [1.82, 5.58, 13.78], [-2.67, 3.0, 14.32], [-5.41, 2.15, 14.32], [3.29, 5.16, 15.25], [-4.04, 2.58, 15.25], [-4.23, 4.0, 16.17], [-0.55, 6.32, 16.17], [-1.0, 1.16, 16.72], [-7.07, 4.0, 16.72], [-5.23, 5.16, 17.64], [-1.2, 2.58, 17.64], [-2.56, 2.15, 18.57], [-5.51, 3.0, 18.57], [-1.02, 5.58, 19.11], [-3.76, 4.73, 19.11], [-4.04, 2.58, 20.04], [3.29, 5.16, 20.04], [-2.59, 6.56, 21.0], [-2.17, 3.74, 20.98], [-4.91, 3.71, 21.47], [-3.09, 1.43, 21.54], [-3.61, 7.72, 22.49], [0.4, 5.13, 22.4], [-6.61, 4.58, 23.11], [1.72, 5.68, 23.38], [-2.76, 2.96, 24.25], [-5.54, 2.21, 24.22], [-2.5, 5.07, 24.52], [-4.2, 2.6, 25.3], [-3.98, 4.45, 25.99], [-1.21, 5.79, 25.98], [-13.01, 4.98, 37.71], [-1.01, 2.4, 37.72], [0.7, 2.41, 35.21], [2.34, 4.99, 35.24], [-13.01, 4.99, 32.69], [-1.01, 2.41, 32.69], [0.68, 2.29, 30.31], [2.09, 4.95, 29.97], [-13.03, 5.08, 27.67], [-0.84, 2.62, 27.88], [0.63, 4.98, 37.71], [-4.42, 2.4, 37.72], [-2.71, 2.41, 35.21], [-1.07, 4.99, 35.24], [0.63, 4.99, 32.69], [-4.42, 2.41, 32.69], [-2.67, 2.42, 30.21], [-0.91, 5.03, 30.05], [0.61, 5.26, 27.12], [-4.34, 2.61, 27.97], [-2.78, 4.98, 37.71], [-4.54, 7.56, 37.72], [-6.13, 2.41, 35.21], [-4.48, 4.99, 35.24], [-2.78, 4.99, 32.69], [-4.54, 7.56, 32.69], [-6.19, 2.51, 30.16], [-4.44, 4.9, 30.06], [-2.73, 5.23, 27.65], [-4.86, 7.96, 27.8], [-6.19, 4.98, 37.71], [-7.95, 7.56, 37.72], [-6.24, 7.56, 35.21], [-7.89, 4.99, 35.24], [-6.19, 4.99, 32.69], [-7.95, 7.56, 32.69], [-6.28, 7.37, 30.18], [-8.12, 4.87, 29.9], [-6.08, 5.02, 27.2], [-7.61, 7.88, 27.61], [-9.6, 4.98, 37.71], [-11.36, 7.56, 37.72], [-9.65, 7.56, 35.21], [-11.3, 4.99, 35.24], [-9.6, 4.99, 32.69], [-11.36, 7.56, 32.69], [-9.66, 7.66, 30.09], [-11.05, 4.94, 30.01], [-9.8, 5.52, 27.23], [-11.74, 7.92, 27.87]], "largest_force_eV_per_A": 0.075}, "notes_on_the_results": {"warnings": ["The Fermi level has reached r²SCAN's own conduction band, whose carriers hold it back, so the barriers are less sure. The edges are read just behind the relaxed atoms.", "The joined cell has rearranged, moving an atom of O in ScVO₄ by 2.0 Å, and another search could end elsewhere.", "The crystals have begun to react or mix, and the values include that. These atoms have lost at least half of their shortest bonds to their own crystal, and are bonded to the other: 2 O of ScVO₄ (from V to Y)."]}, "run_times": ["structure search with the learned potential PET-MAD and D3 (194 atoms): 816 s on 16 vCPUs (AMD EPYC).", "r²SCAN+rVV10 potentials and edges of a bulk crystal in our DFT code (12 atoms): 7 s on 16 vCPUs (AMD EPYC).", "HSE06 band edges of a bulk crystal in our DFT code (12 atoms): 10 s on 16 vCPUs (AMD EPYC).", "r²SCAN+rVV10 relaxation of a slab in our DFT code, 3 runs (50 to 194 atoms): 87 to 1,016 s each on 16 vCPUs (AMD EPYC, Intel Xeon).", "r²SCAN+rVV10 single point of a slab in our DFT code, 3 runs (50 to 194 atoms): 36 to 486 s each on 16 vCPUs (Intel Xeon)."]}